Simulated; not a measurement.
{"title": "Diffusion of Si through θ-TaN, as an interstitial", "series": ["Guests in θ-TaN, between the sites", "Si in conducting nitrides, between the sites"], "method": "Plane-wave PAW DFT in our DFT code, in a neutral periodic cell of the ideal crystal, of fixed size, at 0 K, with no zero-point energy or spin–orbit coupling. The learned potential PET-OMat-S 1.0 proposed starting structures, and gives none of the values. r²SCAN relaxed them with quicker settings: a 2×2×2 k-mesh, a smearing of 0.2 eV, coarser grids, larger cores for a host's late metals, and plane waves that fade out around 390 eV. r²SCAN's energies are single points at those structures, on a 6×6×6 mesh (interpolated from a coarser one) with that cutoff at 510 eV and a search for lower electronic and magnetic states, and are extrapolated from a smearing of 0.1 eV to none. PBEsol, RPBE and optB86b-vdW gave single points on the coarse mesh, with spin only where r²SCAN has moments and with those structures stretched to each one's own lattice, and take r²SCAN's correction for the mesh. HSE06 did likewise at r²SCAN's lattice, for r²SCAN's lowest form and highest saddle alone, though a hybrid on so coarse a mesh is unreliable in a conductor. Tantalum has 13 valence electrons.", "search": "The potential found 10 forms and tried 82 paths between them. r²SCAN then made 13 relaxations, screened the saddles that could matter by single points, and made 14 climbing-image elastic bands, from bent starts. No saddle's vibrations were calculated. The search lets the guest push out a host atom that stays near, but adds no other defect to the ideal crystal. This is diffusion through the perfect lattice, while in a real film grain boundaries are often much faster.", "definitions": "The migration barrier is the highest saddle of the lowest path found on which the guest can travel without end, over the defect's lowest form. The highest saddle over the guest's own element is the solution energy plus the barrier. The guest comes from diamond-cubic Si. A relaxation volume is by how much the defect would swell the crystal at a fixed shape (which the bulk modulus also assumes), and directions are on the conventional cell's three axes.", "known_errors": "Interstitials' barriers in compounds haven't been checked against measurements. In tests, a final mesh 1.6 times as dense moved 9 barriers by 0.01 eV on average (0.4% of their size, and 0.03 eV at most), and 21 vacancies' formation energies by 0.03 eV on average (1.4% of their size, and 0.13 eV at most). Cells of twice the size moved 14 barriers by 0.09 eV on average (3.0% of their size, and 0.39 eV at most), and 12 vacancies' formation energies by 0.07 eV on average (2.3% of their size, and 0.29 eV at most). VASP in our DFT code's place moved 7 barriers by 0.01 eV on average (0.3% of their size, and 0.02 eV at most), and 4 vacancies' formation energies by 0.01 eV on average (0.3% of their size, and 0.02 eV at most). The search can miss a lower path or form. Of 53 routes that a test searched again, twice as hard and with other potentials, 4 ended with a saddle or a resting form over 0.1 eV lower, and 2 with one that much higher, by up to 23% of the barrier. ", "host": {"name": "θ-TaN", "structure": "WC type", "space_group": "P-6m2 (187)", "r²SCAN lattice constants, Å": [2.936, 2.936, 2.885], "r²SCAN bulk modulus, GPa": 357, "supercell": "128 sites, at least 11.54 Å from their images", "formation energy, eV per atom": {"r²SCAN": -1.33, "PBEsol": -1.33, "RPBE": -0.94, "optB86b-vdW": -1.33}, "r²SCAN mean Bader charges, e": {"Ta": 1.66, "N": -1.66}, "r²SCAN chemical potentials, in eV from the pure elements'": {"Ta-rich": {"Ta": 0.0, "N": -2.65}, "N-rich": {"Ta": -2.65, "N": 0.0}}}, "values": {"migration barrier, eV": {"r²SCAN": 2.9, "PBEsol": 2.55, "RPBE": 2.73, "optB86b-vdW": 2.6, "HSE06": 2.94}, "solution energy, eV": {"r²SCAN": 8.94, "PBEsol": 8.68, "RPBE": 8.17, "optB86b-vdW": 8.63}, "highest saddle over the guest's own element, eV": {"r²SCAN": 11.84, "PBEsol": 11.23, "RPBE": 10.9, "optB86b-vdW": 11.23}, "directions": "That barrier is for travel within the (0 0 1) plane or any equivalent.", "migration barrier in all three dimensions (an upper bound), eV": {"r²SCAN": 4.48, "PBEsol": 4.41, "RPBE": 4.5, "optB86b-vdW": 4.39}, "with the guest never resting on a host atom's site": {"lowest such form over the lowest of all, eV": {"r²SCAN": 1.5, "PBEsol": 1.27, "RPBE": 1.59, "optB86b-vdW": 1.39}, "migration barrier from that form, eV": {"r²SCAN": 1.4, "PBEsol": 1.28, "RPBE": 1.14, "optB86b-vdW": 1.21}}, "agreement": "r²SCAN, PBEsol, RPBE and optB86b-vdW put the migration barrier from 2.55 to 2.90 eV, a spread of 12% of r²SCAN's value."}, "rates": {"about": "Each is log₁₀ of a rate in s⁻¹, as ν exp(−E/kT) with that functional's energy. ν is 6.8 THz, the frequency in a sine-shaped well of the limiting hop's r²SCAN height, length and mass. That leaves out the entropy and the number of equivalent hops, which can add two or more decades, and an error of 0.1 eV is 0.75 decades at 400 °C.", "one interstitial's passages over the highest saddle": {"100 °C": {"r²SCAN": -26.3, "PBEsol": -21.7, "RPBE": -24.0, "optB86b-vdW": -22.4}, "400 °C": {"r²SCAN": -8.9, "PBEsol": -6.3, "RPBE": -7.6, "optB86b-vdW": -6.7}, "800 °C": {"r²SCAN": -0.8, "PBEsol": 0.8, "RPBE": 0.0, "optB86b-vdW": 0.6}}}, "the lowest form, in r²SCAN": {"form": "The guest is on a site of N, 0.13 Å from its centre. An atom of N lies off the sites, 1.78 Å from the guest.", "guest's nearest atoms' distances, Å": {"N": [1.78]}, "guest's Bader charge, e": -0.02, "guest's Bader volume, Å³": 11.2, "guest's moment, μB": 0.0, "relaxation volume, Å³": 21.1, "atoms around the guest (x y z from it, Å)": "N 1.17 -0.68 -1.15; Ta 1.48 0.96 1.57; Ta -0.10 -1.76 1.57; Ta -1.63 0.94 -1.47; Ta 1.52 1.15 -1.47; Ta -0.24 -1.89 -1.47; Ta -1.62 0.94 1.52; N -0.09 0.05 2.98; N 2.98 0.14 0.16; N 1.37 -2.65 0.16; N -0.21 0.11 -2.99; N 1.42 2.67 0.07; N -1.60 -2.57 0.07; N -1.58 2.61 0.03; N -3.05 0.06 0.03"}, "the highest saddle, in r²SCAN": {"on a hop in which": "the guest moves 2.28 Å", "guest's nearest atoms' distances, Å": {"N": [1.58]}, "guest's Bader charge, e": 1.22, "guest's Bader volume, Å³": 8.2, "guest's moment, μB": 0.0, "relaxation volume, Å³": 19.5, "atoms around the guest (x y z from it, Å)": "N 1.37 -0.79 0.00; Ta -1.17 0.68 -1.68; Ta -1.17 0.68 1.68; N -2.52 -0.27 0.00; N -1.02 2.32 0.00; Ta 0.58 -2.06 -1.49; Ta 0.58 -2.06 1.49; Ta 2.07 0.52 -1.49; Ta 2.07 0.52 1.49; N -0.91 -2.85 0.00; N 2.01 2.21 0.00; N 0.53 -0.31 -2.94; N 0.53 -0.31 2.94; Ta -2.42 -1.98 -1.44; Ta -2.42 -1.98 1.44; Ta 0.51 3.08 -1.44; Ta 0.51 3.08 1.44"}, "path": {"about": "Energies here are r²SCAN's with the quicker settings, over form A, which is the lowest with the final ones. These hops can be repeated without end, and each round advances the guest by 2.94 Å along [1 1 0] on average.", "forms": {"A": {"energy, eV": 0.0, "form": "The guest is on a site of N, 0.13 Å from its centre. An atom of N lies off the sites, 1.78 Å from the guest."}, "B": {"energy, eV": 1.43, "form": "The guest lies off the sites, 1.37 Å from the nearest."}, "C": {"energy, eV": 1.69, "form": "The guest lies off the sites, 1.69 Å from the nearest."}}, "hops": [{"from": "B", "to": "C", "in which": "an atom of N moves 0.59 Å", "top, eV": 1.77}, {"from": "C", "to": "B", "in which": "an atom of N moves 0.59 Å", "top, eV": 1.77}, {"from": "B", "to": "B", "in which": "the guest moves 2.28 Å", "top, eV": 2.82}]}, "run_times": ["r²SCAN relaxation of the perfect supercell, in our DFT code (128 atoms): 56 s on 16 vCPUs (AMD EPYC).", "r²SCAN single points at the full cutoff, on the fine mesh with a search for lower electronic states, and on the coarse mesh, in our DFT code, 6 runs (128 to 129 atoms): 532 to 1,990 s each on 16 vCPUs (AMD EPYC).", "single points in PBEsol, RPBE, optB86b-vdW, in our DFT code, 2 runs (128 to 129 atoms): 117 to 2,622 s each on 8 vCPUs (AMD EPYC).", "relaxations of a reference crystal or molecule in each functional, in our DFT code, 8 runs (1 to 8 atoms): 5 to 23 s each on 8 vCPUs (AMD EPYC).", "a search for forms and paths with the learned potential PET-OMat-S 1.0, which only proposes structures (129 atoms): 4,599 s on 8 vCPUs (AMD EPYC).", "a stretch of the search for the lowest path, which is many r²SCAN relaxations and elastic bands, in our DFT code, 4 runs (129 atoms): 850 to 3,376 s each on 16 vCPUs (AMD EPYC).", "r²SCAN single points at the full cutoff, on the fine mesh with a search for lower electronic states, and on the coarse mesh, in our DFT code (129 atoms): 835 s on 32 vCPUs (AMD EPYC).", "single points in HSE06, in our DFT code (129 atoms): 53 s on one H200."]}